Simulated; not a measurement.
{"formula": "Cs3AgF7", "space_group": "P4/mbm", "property": "plasma frequency and Fermi velocity", "method": {"name": "r²SCAN", "program": "The DFT code and BoltzTraP2 26.3.1", "known_error": "In our tests on 28 metals, its plasma frequencies missed the measured ones by 13% in the median and were mostly too high, most of all in the magnets Fe and FeSn, at 1.7 and 2.6 times the measured."}, "notes": ["BoltzTraP2 interpolated the bands from 315 irreducible k-points. The sums over the Fermi surface are at 300 K, without spin–orbit coupling. The plasma frequency is Drude's, unscreened. All electrons are taken to have one mean free path λ, which isn't calculated. Correlations that make electrons heavier are left out.", "These are the figures of the magnetic order that is given, and can change much with that order.", "The remaining notes are on the crystal's structure and ground state.", "Without a U, r²SCAN can turn an insulating oxide or halide with moments into a metal.", "r²SCAN can give a metal moments that are too large, or that the real one lacks, and can choose the wrong order."], "caution": "Some of these results are doubtful; see the notes after them.", "values": {"plasma_frequency_eV": 0.34, "rms_fermi_velocity_1e5_m_per_s": 0.52, "resistivity_times_mean_free_path_1e-16_ohm_m2": 269, "lowest_plasma_frequency_eV": 0.09, "highest_plasma_frequency_eV": 0.41, "resistivity_times_mean_free_path_along_best_axis_1e-16_ohm_m2": 189, "resistivity_times_mean_free_path_along_worst_axis_1e-16_ohm_m2": null, "spin_polarisation_of_current_percent": 93}, "structure": {"cell": {"a": 8.369, "c": 6.459}, "sites": [["Cs", "2a", 0, 0, 0], ["Cs", "4h", 0.1852, 0.6852, 0.5], ["Ag", "2d", 0, 0.5, 0], ["F", "2b", 0, 0, 0.5], ["F", "4g", 0.1607, 0.6607, 0], ["F", "8k", 0.3805, 0.8805, 0.2239]], "relaxed_in": "r²SCAN", "starting_structure": "a guess, made by putting other elements into another crystal's structure, and relaxing or resizing it with learned potentials"}, "ground_state": {"method": "r²SCAN", "program": "dft", "energy_above_hull_meV_per_atom": 0, "magnetic_order": "ferromagnetic", "kind_of_order_is_decided_in_this_method": false}, "notes_on_the_results": {"notes": ["The plasma frequency is 0.41 eV in the ab plane and 0.09 along c, with a root mean square of 0.34.", "The resistivity times λ is 189 × 10⁻¹⁶ Ω m² in the ab plane and 1700 along c, with a harmonic mean of 269. A product of over 999 isn't given as a value, since it is only rough, and the k-mesh's noise can make it far too low.", "The mean plasma frequency is 0.34 eV for the majority spin and 0.06 eV for the minority spin, which add in squares. In these sums the two spins have 0.34 and 0.01 states per eV and atom, with root-mean-square velocities of 0.51 and 0.61 × 10⁵ m/s. With one relaxation time, the current's spin polarisation is 93%, in favour of the majority spin.", "A plasma frequency under 0.2 eV may be mostly the k-mesh's noise.", "The remaining notes are on the crystal's structure and ground state.", "The magnetic order is undecided, since the lowest states are too close to rank with confidence."]}, "run_times": {"this_property": ["r²SCAN single point with band energies, 7 runs (22 atoms, 256 k-points, spin-polarised): from 50 s (bands at 60 k-points) to 2.2 min (bands at 320 k-points) on 16 vCPUs, summing to 8.2 min.", "BoltzTraP2, band interpolation and Boltzmann transport, 4 runs (22 atoms, 16 bands): from 3 s (27 irreducible k-points) to 5 s (315 irreducible k-points) on 4 vCPUs (AMD EPYC), summing to 15 s.", "Together these used 2.2 vCPU-hours."]}}